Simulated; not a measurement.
{"material": "P4/mmm NbRu(101) on F-43m ZnS(110)", "family": "metals on semiconductors and insulators", "design": {"substrate": "ZnS", "film": "NbRu", "fit": 1}, "method": "One abrupt interface between two stoichiometric slabs in vacuum, at 0 K, with the film strained to the substrate. Indices are on the axes of each space group's standard setting. Each crystal was relaxed beforehand in r²SCAN+rVV10 in VASP. The learned potential PET-MAD ranked its faces and endings, and with D3 chose the arrangement, and but for magnetic metals and some other magnets set the film's thinning and inner displacements and each slab's far face, which DFT holds as they are. r²SCAN+rVV10 in our DFT code (PAW, 480 eV, dipole correction) relaxed up to 6 Å on each side of the interface, and the same atoms of each slab alone, for up to three pairs of endings. The values are those of the pair with the highest work of separation less the cost of its two cuts, which is the potential's less what the bare slabs gain in DFT. Band edges are those of the unstrained bulk crystals in HSE06, plus any spin–orbit shift from r²SCAN in VASP, lined up by the atoms' potentials in each slab's middle, and followed to the interface along any field there.", "check_against_measurements": {"summary": "The barriers were compared with published measurements on 249 pairs, whatever face was measured and with a pair's two barriers related by its measured gap, and were 0.45 eV off for electrons and 0.53 for holes (root mean square), with the largest misses on wide gaps. Their differences between two substrates under one metal beat predicting none, though for electrons only narrowly without the gaps of over 5 eV, but those between two metals on one substrate didn't: they were 0.44 eV off against 0.38, though 70% of those measured at 0.2 eV or more had the right sign. The works were compared with those of 62 pairs, mostly from liquid drops on ceramics or glass and then raised by 28% (the median by which the solid metals' calculated surface energies exceed their liquids' measured surface tensions), and were 0.76 J/m² too high on average, most of all on nitrides, SiC and diamond, and their differences were worse than predicting none (1.04 against 0.54 J/m²). The dipole is unchecked. Where two metals' barriers were calculated to differ by 0.65 eV or more, the measured difference was typically a third of that, so a ranking of metals is the calculation's, and may not hold in real contacts. The 25 electron barriers that were calculated at 0.6 eV or less, with 1.5 eV or more for holes, were 0.5 eV too low on average. About a fifth of the library was added after this comparison: most of its magnets, ordered alloys and semimetals, every crystal of over 24 atoms, and those with Pr, Nd or a noble gas. Eleven electron barriers with those metals, seven of them Cr's, were then 0.77 eV off, or 0.43 without Cr on BN, which was 2.2 eV too low. Three more were stopped unfinished.", "properties": {"electron barrier": {"bar": "missed, with an error in a change of substrate of 0.63 eV, against a bar of 0.40 and 1.31 for predicting no change", "least_change_taken_as_resolved": "0.65 eV"}, "hole barrier": {"bar": "missed, with an error in a change of substrate of 0.80 eV, against a bar of 0.40 and 1.71 for predicting no change", "least_change_taken_as_resolved": "0.8 eV"}}, "failed": {"a barrier's change between two metals on one substrate": "an error of 0.44 eV, against a bar of 0.40 and 0.38 for predicting no change", "work of separation": "an error in a change of 1.04 J/m², against a bar of 0.45 and 0.54 for predicting no change"}}, "known_limit": "Against measurements of liquid metals on crystals with a gap, this method's works of separation did worse than predicting no change. They are those of ideal, clean faces, and can be many times the measured ones, above all on diamond, SiC and nitrides. Our DFT code often warns that a k-mesh, which is shifted off Γ, lacks the crystal's symmetry. For 107 bulk crystals with that warning, the HSE06 gaps were within 0.1 eV of VASP's. Its effect on the slabs is untested.", "warnings": ["Nothing tests how far the two crystals would react in time, or whether this interface could be grown. Other faces, endings or oxygen contents can give very different values."], "substrate": {"formula": "ZnS", "space_group": "F-43m", "lattice_lengths_A": [5.37, 5.37, 5.37], "face": "(110)", "cells_in_the_ending": 1, "outer_planes_before_relaxing": "ZnS, ZnS at 1.9 Å", "on_the_relaxed_bare_face": "each element's outermost atom lies at a depth of 0.0 Å for S and 0.6 Å for Zn", "hse06_gap_eV": 3.4, "r2scan_rvv10_gap_without_spin_orbit_coupling_eV": 2.7, "spin_orbit_coupling_included": true, "bare_ionisation_energy_eV": 6.79, "bare_electron_affinity_eV": 3.39}, "film": {"formula": "NbRu", "space_group": "P4/mmm", "lattice_lengths_A": [3.039, 3.039, 3.399], "face": "(101)", "cells_in_the_ending": 1, "outer_planes_before_relaxing": "NbRu, NbRu at 2.3 Å", "on_the_relaxed_bare_face": "each element's outermost atom lies at a depth of 0.0 Å for Nb and 0.3 Å for Ru", "note": "The lattice lengths are the unstrained crystal's, and the bare levels the strained film's.", "bare_work_function_eV": 4.43}, "fit": "3 cells of NbRu(101) on 2 of ZnS(110), with [1-1-1] along [001], in 40.8 Å² and 76 atoms; the film is strained by +2.0% and −3.8% in the plane and +1.4% along its normal", "values": {"electron_barrier_eV": 0.88, "hole_barrier_eV": 2.52, "work_of_separation_J_per_m2": 2.03, "shortest_distance_across_A": 2.41, "interface_dipole_eV": 0.16}, "standard_errors": {}, "definitions": {"electron_barrier_eV": "The substrate's conduction edge less the Fermi level.", "hole_barrier_eV": "The Fermi level less the substrate's valence edge.", "work_of_separation_J_per_m2": "The energy to part the interface into two relaxed slabs, with the film still strained.", "shortest_distance_across_A": "The shortest distance between an atom of the substrate and one of the film.", "interface_dipole_eV": "How far joining raises the film's levels against the substrate's, from where a common vacuum level puts them."}, "search": ["the learned potential PET-MAD, with D3's dispersion, relaxed 32 placings, and has a work of separation of 2.32 J/m² for this one", "ZnS ends, before relaxing and in one cell of its face, in ZnS, ZnS at 1.9 Å", "NbRu ends, before relaxing and in one cell of its face, in NbRu, NbRu at 2.3 Å"], "other_endings": [], "bonding": "shortest distance across 2.41 Å (Ru–S, the film's atom first); contacts within 1.17 times their covalent radii and 0.7 Å of both atoms' shortest: Ru–S 4.9 per nm² at 2.41–2.82 Å, Ru–Zn 4.9 per nm² at 2.42–2.62 Å, Nb–S 9.8 per nm² at 2.54–2.61 Å, Nb–Zn 7.4 per nm² at 2.80–2.88 Å", "structure": {"cell_A": [[0.0, 5.37, 0.0], [-7.595, 0.0, 0.0], [0.0, 0.0, 44.8]], "symbols": "Zn S Zn S Zn S Zn S Zn S Zn S Zn S Zn S Zn S Zn S Zn S Zn S Zn S Zn S Zn S Zn S Zn S Zn S Zn S Zn S Nb Ru Nb Ru Nb Ru Nb Ru Nb Ru Nb Ru Nb Ru Nb Ru Nb Ru Nb Ru Nb Ru Nb Ru Nb Ru Nb Ru Nb Ru Nb Ru Nb Ru Nb Ru", "substrate_atoms": 40, "positions_from_the_learned_potential_A": [[-1.9, 3.07, 7.53], [-0.0, 4.12, 6.97], [-3.8, 5.37, 8.91], [-1.9, 1.34, 9.01], [-1.9, 2.7, 10.91], [-3.8, 4.05, 10.87], [-0.0, 5.37, 12.79], [-1.9, 1.34, 12.79], [-1.9, 2.69, 14.68], [-0.0, 4.03, 14.68], [-3.8, 0.0, 16.58], [-1.9, 1.34, 16.58], [-1.9, 2.69, 18.48], [-3.8, 4.03, 18.48], [-3.78, 0.03, 20.33], [-1.89, 1.37, 20.43], [-1.87, 2.64, 22.37], [-3.77, 3.98, 22.19], [-3.79, 4.68, 24.31], [-2.05, 1.46, 24.44], [-5.7, 3.07, 7.53], [-3.8, 4.12, 6.97], [-7.59, 5.37, 8.91], [-5.7, 1.34, 9.01], [-5.7, 2.7, 10.91], [-7.59, 4.05, 10.87], [-3.8, 5.37, 12.79], [-5.7, 1.34, 12.79], [-5.7, 2.69, 14.68], [-3.8, 4.03, 14.68], [0.0, 0.0, 16.58], [-5.7, 1.34, 16.58], [-5.7, 2.69, 18.48], [0.0, 4.03, 18.48], [-0.02, 0.02, 20.33], [-5.7, 1.33, 20.39], [-5.72, 2.72, 22.22], [-0.01, 4.06, 22.24], [-7.39, 5.14, 24.25], [-5.86, 1.72, 24.36], [-2.73, 3.36, 37.83], [-5.26, 2.47, 37.6], [-4.0, 1.57, 35.49], [-4.0, 4.26, 35.57], [-2.76, 3.32, 33.23], [-5.29, 2.43, 33.23], [-4.02, 1.51, 31.0], [-4.05, 4.19, 30.92], [-2.77, 3.27, 28.7], [-5.33, 2.42, 28.67], [-4.01, 1.57, 26.13], [-4.07, 4.16, 26.66], [-5.27, 5.15, 37.83], [-0.2, 4.26, 37.6], [-6.53, 3.36, 35.49], [-6.53, 0.68, 35.57], [-5.29, 5.11, 33.23], [-0.23, 4.22, 33.23], [-6.56, 3.3, 30.99], [-6.58, 0.61, 30.91], [-5.28, 5.13, 28.69], [-0.22, 4.22, 28.66], [-6.5, 3.29, 26.26], [-6.56, 0.6, 26.6], [-0.2, 1.57, 37.83], [-2.73, 0.68, 37.6], [-1.47, 5.15, 35.49], [-1.47, 2.47, 35.57], [-0.23, 1.53, 33.23], [-2.76, 0.64, 33.23], [-1.52, 5.12, 30.98], [-1.47, 2.44, 30.92], [-0.25, 1.52, 28.66], [-2.76, 0.63, 28.64], [-1.6, 5.08, 26.32], [-1.42, 2.53, 26.56]], "relaxed_positions_A": [[-1.9, 3.07, 7.53], [-0.0, 4.12, 6.97], [-3.8, 5.37, 8.91], [-1.9, 1.34, 9.01], [-1.9, 2.7, 10.91], [-3.8, 4.05, 10.87], [0.0, 5.37, 12.79], [-1.9, 1.34, 12.79], [-1.9, 2.69, 14.68], [0.0, 4.03, 14.68], [-3.8, 0.0, 16.58], [-1.9, 1.34, 16.58], [-1.9, 2.69, 18.48], [-3.8, 4.03, 18.48], [-3.77, 0.04, 20.36], [-1.9, 1.39, 20.44], [-1.89, 2.64, 22.44], [-3.79, 4.01, 22.21], [-4.28, 4.64, 24.33], [-2.06, 1.47, 24.52], [-5.7, 3.07, 7.53], [-3.8, 4.12, 6.97], [-7.59, 5.37, 8.91], [-5.7, 1.34, 9.01], [-5.7, 2.7, 10.91], [-7.59, 4.05, 10.87], [-3.8, 5.37, 12.79], [-5.7, 1.34, 12.79], [-5.7, 2.69, 14.68], [-3.8, 4.03, 14.68], [0.0, 0.0, 16.58], [-5.7, 1.34, 16.58], [-5.7, 2.69, 18.48], [0.0, 4.03, 18.48], [-0.04, 0.01, 20.37], [-5.71, 1.31, 20.34], [-5.71, 2.71, 22.16], [-0.03, 4.05, 22.26], [-7.27, 5.09, 24.29], [-5.81, 1.69, 24.24], [-2.43, 3.76, 37.9], [-4.95, 2.87, 37.67], [-3.69, 1.97, 35.55], [-3.69, 4.66, 35.64], [-2.45, 3.72, 33.29], [-4.98, 2.83, 33.29], [-4.02, 1.5, 31.12], [-4.01, 4.17, 30.84], [-2.79, 3.2, 28.71], [-5.33, 2.36, 28.68], [-4.03, 1.51, 26.13], [-4.05, 4.19, 26.69], [-4.96, 5.55, 37.9], [0.11, 4.66, 37.67], [-6.22, 3.76, 35.55], [-6.22, 1.08, 35.64], [-4.98, 5.51, 33.29], [0.08, 4.62, 33.29], [-6.55, 3.3, 31.1], [-6.57, 0.61, 30.84], [-5.3, 5.06, 28.74], [-0.25, 4.14, 28.69], [-6.45, 3.18, 26.25], [-6.57, 0.52, 26.69], [0.11, 1.97, 37.9], [-2.42, 1.08, 37.67], [-1.16, 5.55, 35.55], [-1.16, 2.87, 35.64], [0.08, 1.93, 33.29], [-2.45, 1.04, 33.29], [-1.49, 5.09, 31.09], [-1.49, 2.4, 30.85], [-0.25, 1.47, 28.68], [-2.76, 0.56, 28.68], [-1.57, 5.09, 26.34], [-1.41, 2.56, 26.57]], "largest_force_eV_per_A": 0.058}, "run_times": ["structure search with the learned potential PET-MAD and D3 (76 atoms): 98 s on 16 vCPUs (Intel Xeon).", "r²SCAN+rVV10 potentials and edges of a bulk crystal in our DFT code (2 atoms): 4 s on 16 vCPUs (AMD EPYC).", "HSE06 band edges of a bulk crystal in our DFT code (2 atoms): 9 s on 16 vCPUs (Intel Xeon).", "r²SCAN+rVV10 relaxation of a slab in our DFT code, 3 runs (36 to 76 atoms): 22 to 303 s each on 16 vCPUs (AMD EPYC, Intel Xeon).", "r²SCAN+rVV10 single point of a slab in our DFT code, 3 runs (36 to 76 atoms): 23 to 202 s each on 16 vCPUs (AMD EPYC, Intel Xeon)."]}